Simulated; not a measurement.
{"property": "segregation of a dopant, solute or vacancy to a planar fault", "host": "GaAs", "host_structure": "zinc-blende", "fault": "coherent twin boundary on (1 1 1)", "guest": "Fe on a site of Ga, neutral", "series": ["Guests on sites of Ga at the coherent twin boundary on (1 1 1) in zinc-blende GaAs"], "definition": "A segregation energy is that of the cell with the guest at a site, less that with it at the reference, 7.8 Å from the fault's middle. A negative one means that the fault binds the guest. The twin is a rotated one, which keeps the crystal's polarity. The record is for this charge alone, which needn't be the stable one.", "method": "r²SCAN in VASP 6.6.1, with plane waves and PAW, in a fixed periodic cell of 240 sites, in which the faults lie 16 Å apart and the guest 13.9 Å from its images. The learned potential PET-MAD, which knows no charge, relaxed 20 starts, with the guest or its neighbours pushed off each site. r²SCAN relaxed every atom, from each ideal site, shaken and without symmetry. It took the PAW files As, Ga and Fe, and our own optimiser moved the atoms. Any Bader charges are critic2's, on VASP's grid, and any moments are within the PAW spheres. The plane waves had a cutoff of 350 eV, with Gaussian smearing of 0.01 eV, and energies are taken to zero width. The k-mesh was 2×2×1, shifted off Γ. Each final structure was run with and without spin, unless it had closed shells and a gap of over 0.4 eV, and the lower state kept. HSE06 and PBEsol repeated the main sites as single points on r²SCAN's structures, at 350 and 350 eV. The structures were scaled by 1.002 for PBEsol, which brings the pure host to that functional's own volume. HSE06 began from r²SCAN's spin, at the one k-point (¼, ¼, ¼) and with a coarser grid for the orbitals, and its energies add r²SCAN's change from those to its own mesh and grid. There is no spin–orbit coupling, and no vibration or temperature. Neighbours are listed out to 3.00 Å, or to 1.22 times the nearest one's distance if that is more. The clean fault's and the perfect crystal's values are from smaller cells, with their own meshes and cutoffs.", "known_errors": "No segregation energy has been checked against a measurement. Wider or longer cells moved ten guests' energies by 0.003 eV (3%) on average, and at most by 0.019. A search with about three times the starts, and harder shakes, changed one of 32 cases drawn at random by over 0.01 eV: an interstitial H, by 0.08. None of those guests had a lone pair. Any checks and tests that are quoted were made in another program, our DFT code, on like cells. On 33 cases in semiconductors, the two programs' segregation energies differed on average by 0.005 eV (2%) in r²SCAN and 0.004 (2%) in HSE06, and at most by 0.04 of 1.5 eV.", "segregation_energy_on_the_site_nearest_the_fault's_middle_eV": {"r2SCAN": -0.026, "HSE06": -0.023, "PBEsol": -0.031}, "agreement": "The methods agree on the sign. They span 0.008, or 30% of their mean size.", "sites": [{"height_ang": -1.23, "segregation_energy_eV": {"r2SCAN": -0.026, "HSE06": -0.023, "PBEsol": -0.031}, "r2SCAN": {"without_the_guest": {"stacking": "hexagonal", "neighbours_ang": "3 As at 2.458, 1 As at 2.469"}, "neighbours_ang": "3 As at 2.428, 1 As at 2.431", "move_off_the_site_ang": 0.01, "bader_charge_e": 0.8, "moment_muB": 3.57, "gap_on_a_mesh_that_misses_the_band_edges_eV": 0.76}}, {"height_ang": 2.05, "segregation_energy_eV": {"r2SCAN": -0.006, "HSE06": -0.008, "PBEsol": -0.004}, "r2SCAN": {"without_the_guest": {"stacking": "cubic", "neighbours_ang": "4 As at 2.455"}, "neighbours_ang": "4 As at 2.429", "move_off_the_site_ang": 0.01, "bader_charge_e": 0.8, "moment_muB": 3.57, "gap_on_a_mesh_that_misses_the_band_edges_eV": 0.74}}, {"height_ang": -4.51, "segregation_energy_eV": {"r2SCAN": -0.003}, "r2SCAN": {"without_the_guest": {"stacking": "cubic", "neighbours_ang": "4 As at 2.456"}, "neighbours_ang": "4 As at 2.425", "move_off_the_site_ang": 0.01, "bader_charge_e": 0.8, "moment_muB": 3.57, "gap_on_a_mesh_that_misses_the_band_edges_eV": 0.74}}, {"height_ang": 5.33, "segregation_energy_eV": {"r2SCAN": 0.003}, "r2SCAN": {"without_the_guest": {"stacking": "cubic", "neighbours_ang": "4 As at 2.456"}, "neighbours_ang": "4 As at 2.426", "move_off_the_site_ang": 0.0, "bader_charge_e": 0.8, "moment_muB": 3.57, "gap_on_a_mesh_that_misses_the_band_edges_eV": 0.74}}, {"height_ang": -7.79, "role": "the reference", "stands_at_eV": 0.0, "r2SCAN": {"without_the_guest": {"stacking": "cubic", "neighbours_ang": "4 As at 2.456"}, "neighbours_ang": "4 As at 2.427", "move_off_the_site_ang": 0.0, "bader_charge_e": 0.8, "moment_muB": 3.57, "gap_on_a_mesh_that_misses_the_band_edges_eV": 0.75}}], "change_in_the_fault's_energy_for_each_percent_of_those_sites_mJ_per_m2": {"about": "It's an estimate for dilute guests spread at random, with no segregation. One part sums the energies on the 3 atomic planes of Ga nearest the fault, and is uncertain by about 0.2, from the reference alone. The other is from the fault's own stress, as each per cent changes the lattice by −0.007%, taken as alike along all axes.", "r2SCAN": -0.4, "its_parts": {"from_the_sites": -0.4, "from_the_lattice": 0.0}}, "relaxation_volume_at_the_reference_from_the_cell's_pressure_r2SCAN_ang3": -1.0, "clean_fault_r2SCAN": {"energy_mJ_per_m2": 24.1, "expansion_along_the_normal_ang": 0.014, "volume_for_each_site_ang3": 22.83}, "perfect_crystal_r2SCAN": {"space_group": "F-43m (216)", "unstrained_cell_to_which_the_indices_refer": {"a_ang": 5.672, "b_ang": 5.672, "c_ang": 5.672, "alpha": 90.0, "beta": 90.0, "gamma": 90.0}, "bulk_modulus_at_fixed_shape_and_sites_GPa": 74, "unstrained_gap_on_its_own_denser_mesh_eV": 0.98}, "structures_r2SCAN": {"about": "The atoms are those nearest the guest, in Å from it, with z along the fault's normal.", "cell_ang": [[12.032, -6.947, 0.0], [0.0, 13.893, 0.0], [0.0, 0.0, 32.775]], "at_a_height_of_-1.23_ang": ["Fe 0.000 0.000 0.000", "As 0.005 -0.001 2.426", "As -1.978 1.142 -0.827", "As 0.003 -2.285 -0.826", "As 1.981 1.141 -0.826", "Ga -4.004 0.003 -0.017", "Ga -2.003 3.467 -0.016", "Ga -1.996 -3.473 -0.016", "Ga 2.010 3.466 -0.016", "Ga 2.002 -3.471 -0.017", "Ga -1.996 1.153 3.278", "Ga 4.009 0.004 -0.016", "Ga 0.004 -2.311 3.278", "Ga 2.005 1.153 3.279", "Ga -2.005 1.157 -3.283", "Ga 2.010 1.157 -3.283", "Ga 0.003 -2.320 -3.283"], "at_the_reference": ["Fe 0.000 0.000 0.000", "As 0.000 0.000 2.426", "As 1.982 1.144 -0.807", "As -0.001 -2.288 -0.807", "As -1.982 1.144 -0.808", "Ga 2.007 1.158 -3.266", "Ga -1.999 -1.153 3.274", "Ga -0.001 -2.318 -3.266", "Ga -2.008 1.158 -3.266", "Ga 2.007 3.467 -0.001", "Ga 4.006 0.005 -0.001", "Ga 1.999 -1.154 3.274", "Ga 1.998 -3.472 -0.002", "Ga 0.000 2.309 3.274", "Ga -2.000 -3.472 -0.002", "Ga -4.007 0.005 -0.003", "Ga -2.008 3.467 -0.002"]}, "run_times": ["r²SCAN relaxation of the perfect crystal, in VASP (2 atoms): 119 s on 16 vCPUs (AMD EPYC).", "r²SCAN relaxation of a fault, with single points of it and of the perfect crystal, in VASP (20 atoms): 1,407 s on 32 vCPUs (AMD EPYC).", "a search of a guest's sites and forms on the learned potential PET-MAD (240 atoms): 107 s on 16 vCPUs (AMD EPYC).", "r²SCAN runs of the wide cell without a guest, in VASP, 2 runs (240 atoms): 986 to 3,618 s each on 32 vCPUs (AMD EPYC).", "r²SCAN relaxation and single point of a guest at one site, in VASP, 5 runs (240 atoms): 6,355 to 14,482 s each on 32 vCPUs (AMD EPYC).", "HSE06 single points on r²SCAN's structures, in VASP, 3 runs (240 atoms): 7,449 to 11,780 s each on 32 vCPUs (AMD EPYC, Intel Xeon).", "PBEsol search for the perfect crystal's volume, in VASP (2 atoms): 22 s on 16 vCPUs (Intel Xeon).", "PBEsol single points on r²SCAN's structures, in VASP, 3 runs (240 atoms): 2,072 to 2,916 s each on 32 vCPUs (AMD EPYC)."]}